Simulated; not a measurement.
{"material": "P-3m1 Co₂AlSi₂(01-11) on Pnma YScO₃(001)", "family": "metals on semiconductors and insulators", "design": {"substrate": "YScO3", "film": "Co2AlSi2", "fit": 1}, "method": "One abrupt interface between two stoichiometric slabs in vacuum, at 0 K, with the film strained to the substrate. Indices are on the axes of each space group's standard setting. Each crystal was relaxed beforehand in r²SCAN+rVV10 in VASP. The learned potential PET-MAD ranked its faces and endings, and with D3 chose the arrangement, and but for magnetic metals and some other magnets set the film's thinning and inner displacements and each slab's far face, which DFT holds as they are. r²SCAN+rVV10 in our DFT code (PAW, 480 eV, dipole correction) relaxed up to 6 Å on each side of the interface, and the same atoms of each slab alone, for up to three pairs of endings. The values are those of the pair with the highest work of separation less the cost of its two cuts, which is the potential's less what the bare slabs gain in DFT. Band edges are those of the unstrained bulk crystals in HSE06, plus any spin–orbit shift from r²SCAN in VASP, lined up by the atoms' potentials in each slab's middle, and followed to the interface along any field there.", "check_against_measurements": {"summary": "The barriers were compared with published measurements on 249 pairs, whatever face was measured and with a pair's two barriers related by its measured gap, and were 0.45 eV off for electrons and 0.53 for holes (root mean square), with the largest misses on wide gaps. Their differences between two substrates under one metal beat predicting none, though for electrons only narrowly without the gaps of over 5 eV, but those between two metals on one substrate didn't: they were 0.44 eV off against 0.38, though 70% of those measured at 0.2 eV or more had the right sign. The works were compared with those of 62 pairs, mostly from liquid drops on ceramics or glass and then raised by 28% (the median by which the solid metals' calculated surface energies exceed their liquids' measured surface tensions), and were 0.76 J/m² too high on average, most of all on nitrides, SiC and diamond, and their differences were worse than predicting none (1.04 against 0.54 J/m²). The dipole is unchecked. Where two metals' barriers were calculated to differ by 0.65 eV or more, the measured difference was typically a third of that, so a ranking of metals is the calculation's, and may not hold in real contacts. The 25 electron barriers that were calculated at 0.6 eV or less, with 1.5 eV or more for holes, were 0.5 eV too low on average. About a fifth of the library was added after this comparison: most of its magnets, ordered alloys and semimetals, every crystal of over 24 atoms, and those with Pr, Nd or a noble gas. Eleven electron barriers with those metals, seven of them Cr's, were then 0.77 eV off, or 0.43 without Cr on BN, which was 2.2 eV too low. Three more were stopped unfinished.", "properties": {"electron barrier": {"bar": "missed, with an error in a change of substrate of 0.63 eV, against a bar of 0.40 and 1.31 for predicting no change", "least_change_taken_as_resolved": "0.65 eV"}, "hole barrier": {"bar": "missed, with an error in a change of substrate of 0.80 eV, against a bar of 0.40 and 1.71 for predicting no change", "least_change_taken_as_resolved": "0.8 eV"}}, "failed": {"a barrier's change between two metals on one substrate": "an error of 0.44 eV, against a bar of 0.40 and 0.38 for predicting no change", "work of separation": "an error in a change of 1.04 J/m², against a bar of 0.45 and 0.54 for predicting no change"}}, "known_limit": "Against measurements of liquid metals on crystals with a gap, this method's works of separation did worse than predicting no change. They are those of ideal, clean faces, and can be many times the measured ones, above all on diamond, SiC and nitrides.", "warnings": ["Nothing tests how far the two crystals would react in time, or whether this interface could be grown. Other faces, endings or oxygen contents can give very different values."], "caution": "Some of these results are doubtful; see the notes after them.", "substrate": {"formula": "YScO3", "space_group": "Pnma", "lattice_lengths_A": [5.715, 7.888, 5.417], "face": "(001)", "cells_in_the_ending": 1, "outer_planes_before_relaxing": "O₂, O at 0.3 Å, Y₂Sc₂ at 1.0 Å, O at 1.7 Å", "on_the_relaxed_bare_face": "each element's outermost atom lies at a depth of 0.0 Å for O, 0.7 Å for Y and 0.8 Å for Sc", "hse06_gap_eV": 6.3, "r2scan_rvv10_gap_without_spin_orbit_coupling_eV": 5.03, "spin_orbit_coupling_included": true, "bare_ionisation_energy_eV": 6.72, "bare_electron_affinity_eV": 0.42}, "film": {"formula": "Co2AlSi2", "space_group": "P-3m1", "lattice_lengths_A": [3.884, 3.884, 4.58], "face": "(01-11)", "cells_in_the_ending": 1, "outer_planes_before_relaxing": "Si, Co at 0.4 Å, Al at 0.9 Å, Co at 1.3 Å", "on_the_relaxed_bare_face": "each element's outermost atom lies at a depth of 0.0 Å for Si, 0.2 Å for Co and 0.2 Å for Al", "note": "The lattice lengths are the unstrained crystal's, and the bare levels the strained film's.", "bare_work_function_eV": 4.76}, "fit": "4 cells of Co₂AlSi₂(01-11) on 2 of YScO₃(001), with [2-1-10] along [010], in 90.2 Å² and 240 atoms; the film is strained by +1.6% and +0.6% in the plane and −0.6% along its normal", "values": {"electron_barrier_eV": 2.74, "hole_barrier_eV": 3.56, "work_of_separation_J_per_m2": 1.77, "shortest_distance_across_A": 1.7, "interface_dipole_eV": 1.6}, "standard_errors": {}, "definitions": {"electron_barrier_eV": "The substrate's conduction edge less the Fermi level.", "hole_barrier_eV": "The Fermi level less the substrate's valence edge.", "work_of_separation_J_per_m2": "The energy to part the interface into two relaxed slabs, with the film still strained.", "shortest_distance_across_A": "The shortest distance between an atom of the substrate and one of the film.", "interface_dipole_eV": "How far joining raises the film's levels against the substrate's, from where a common vacuum level puts them."}, "search": ["the learned potential PET-MAD, with D3's dispersion, relaxed 32 placings, and has a work of separation of 1.98 J/m² for this one", "YScO₃ ends, before relaxing and in one cell of its face, in O₂, O at 0.3 Å, Y₂Sc₂ at 1.0 Å, O at 1.7 Å", "Co₂AlSi₂ ends, before relaxing and in one cell of its face, in Si, Co at 0.4 Å, Al at 0.9 Å, Co at 1.3 Å"], "other_endings": [], "bonding": "shortest distance across 1.70 Å (Si–O, the film's atom first); contacts within 1.17 times their covalent radii and 0.7 Å of both atoms' shortest: Si–O 1.1 per nm² at 1.70 Å, Al–O 4.4 per nm² at 1.81–1.85 Å, Co–O 1.1 per nm² at 2.13 Å, Co–Sc 2.2 per nm² at 2.91–2.92 Å, Si–Y 5.5 per nm² at 3.01–3.49 Å, Si–Sc 1.1 per nm² at 3.04 Å, Co–Y 2.2 per nm² at 3.58–3.62 Å", "structure": {"cell_A": [[0.0, 7.888, 0.0], [-11.43, 0.0, 0.0], [0.0, 0.0, 44.8]], "symbols": "O O O Y Sc Sc Y O O O O O O Y Sc Sc Y O O O O O O Y Sc Sc Y O O O O O O Y Sc Sc Y O O O O O O Y Sc Sc Y O O O O O O Y Sc Sc Y O O O O O O Y Sc Sc Y O O O O O O Y Sc Sc Y O O O O O O Y Sc Sc Y O O O O O O Y Sc Sc Y O O O O O O Y Sc Sc Y O O O O O O Y Sc Sc Y O O O O O O Y Sc Sc Y O O O O O O Y Sc Sc Y O O O Si Co Al Co Si Si Co Al Co Si Si Co Al Co Si Si Co Al Co Si Si Co Al Co Si Si Co Al Co Si Si Co Al Co Si Si Co Al Co Si Si Co Al Co Si Si Co Al Co Si Si Co Al Co Si Si Co Al Co Si Si Co Al Co Si Si Co Al Co Si Si Co Al Co Si Si Co Al Co Si Si Co Al Co Si Si Co Al Co Si Si Co Al Co Si Si Co Al Co Si", "substrate_atoms": 140, "positions_from_the_learned_potential_A": [[-3.63, 3.76, 6.66], [-3.62, 0.18, 6.66], [-5.39, 5.92, 6.93], [-2.64, 1.97, 7.4], [-5.49, 7.85, 7.45], [-5.49, 3.98, 7.44], [-3.11, 5.92, 7.43], [-0.37, 1.97, 7.7], [-1.65, 4.49, 8.52], [-1.65, 7.34, 8.52], [-4.63, 4.36, 9.21], [-4.63, 7.46, 9.21], [-3.18, 1.97, 9.47], [-0.36, 5.91, 9.98], [-2.81, 7.87, 10.15], [-2.81, 3.96, 10.15], [-5.33, 1.97, 10.26], [-2.52, 5.92, 10.85], [-1.1, 3.38, 11.19], [-1.1, 0.57, 11.19], [-3.96, 3.41, 11.82], [-3.96, 0.53, 11.82], [-5.39, 5.92, 12.15], [-2.49, 1.97, 12.75], [-5.71, 0.0, 12.85], [-5.71, 3.94, 12.85], [-3.22, 5.92, 12.95], [-0.33, 1.97, 13.55], [-1.76, 4.48, 13.87], [-1.76, 7.36, 13.87], [-4.61, 4.48, 14.53], [-4.61, 7.36, 14.53], [-3.18, 1.97, 14.86], [-0.36, 5.92, 15.46], [-2.86, 0.0, 15.56], [-2.86, 3.94, 15.56], [-5.35, 1.97, 15.66], [-2.53, 5.92, 16.26], [-1.1, 3.41, 16.58], [-1.1, 0.53, 16.58], [-3.96, 3.41, 17.24], [-3.96, 0.53, 17.24], [-5.39, 5.92, 17.56], [-2.49, 1.97, 18.16], [-5.71, 0.0, 18.27], [-5.71, 3.94, 18.27], [-3.22, 5.92, 18.37], [-0.33, 1.97, 18.97], [-1.76, 4.48, 19.29], [-1.76, 7.36, 19.29], [-4.59, 4.52, 19.9], [-4.63, 7.45, 20.0], [-3.12, 1.94, 20.27], [-0.34, 5.9, 20.92], [-2.79, 0.03, 20.96], [-2.85, 3.91, 20.95], [-5.37, 1.91, 21.02], [-2.6, 5.91, 21.6], [-1.0, 3.66, 21.98], [-0.93, 0.26, 21.94], [-4.13, 3.24, 22.38], [-3.89, 0.35, 22.77], [-5.54, 5.94, 22.98], [-3.32, 2.05, 24.08], [-5.79, 0.01, 23.66], [-5.74, 3.98, 23.53], [-3.3, 6.13, 23.61], [-1.13, 1.93, 24.31], [-3.87, 4.23, 24.65], [-1.38, 6.25, 24.47], [-9.34, 3.76, 6.66], [-9.34, 0.18, 6.66], [-11.1, 5.92, 6.93], [-8.35, 1.97, 7.4], [-11.21, 7.85, 7.45], [-11.21, 3.98, 7.44], [-8.82, 5.92, 7.43], [-6.08, 1.97, 7.7], [-7.37, 4.49, 8.52], [-7.36, 7.34, 8.52], [-10.35, 4.36, 9.21], [-10.34, 7.46, 9.21], [-8.9, 1.97, 9.47], [-6.07, 5.91, 9.98], [-8.53, 7.87, 10.15], [-8.53, 3.96, 10.15], [-11.05, 1.97, 10.26], [-8.23, 5.92, 10.85], [-6.82, 3.38, 11.19], [-6.82, 0.57, 11.19], [-9.67, 3.41, 11.82], [-9.67, 0.53, 11.82], [-11.1, 5.92, 12.15], [-8.21, 1.97, 12.75], [0.0, 0.0, 12.85], [0.0, 3.94, 12.85], [-8.94, 5.92, 12.95], [-6.04, 1.97, 13.55], [-7.47, 4.48, 13.87], [-7.47, 7.36, 13.87], [-10.33, 4.48, 14.53], [-10.33, 7.36, 14.53], [-8.9, 1.97, 14.86], [-6.08, 5.92, 15.46], [-8.57, 0.0, 15.56], [-8.57, 3.94, 15.56], [-11.07, 1.97, 15.66], [-8.25, 5.92, 16.26], [-6.82, 3.41, 16.58], [-6.82, 0.53, 16.58], [-9.67, 3.41, 17.24], [-9.67, 0.53, 17.24], [-11.1, 5.92, 17.56], [-8.21, 1.97, 18.16], [0.0, 0.0, 18.27], [0.0, 3.94, 18.27], [-8.94, 5.92, 18.37], [-6.04, 1.97, 18.97], [-7.47, 4.48, 19.29], [-7.47, 7.36, 19.29], [-10.31, 4.47, 19.95], [-10.3, 7.32, 19.94], [-8.95, 1.96, 20.31], [-6.1, 5.94, 20.77], [-8.63, 0.0, 20.99], [-8.61, 3.92, 20.98], [-11.12, 1.98, 21.11], [-8.21, 5.9, 21.64], [-6.88, 3.35, 21.97], [-6.82, 0.5, 22.0], [-9.78, 3.3, 22.73], [-9.69, 0.49, 22.8], [-10.78, 5.87, 23.03], [-8.2, 2.0, 23.71], [-0.08, 7.79, 23.72], [-11.42, 4.03, 23.69], [-8.66, 6.01, 23.77], [-5.77, 2.01, 24.25], [-7.56, 4.17, 24.52], [-7.58, 7.78, 24.6], [-11.42, 2.05, 38.14], [-10.25, 0.08, 37.89], [-8.87, 2.05, 37.74], [-7.69, 0.08, 37.08], [-0.66, 0.08, 36.68], [-9.57, 0.07, 35.71], [-8.22, 2.05, 35.3], [-6.97, 0.07, 34.85], [-11.41, 0.07, 34.38], [-10.06, 2.05, 34.02], [-7.56, 2.05, 33.02], [-0.49, 2.04, 32.63], [-10.66, 0.07, 32.17], [-9.4, 2.04, 31.72], [-8.05, 0.06, 31.32], [-11.27, 2.04, 30.33], [-9.91, 0.08, 29.97], [-8.61, 2.04, 29.51], [-7.37, 0.06, 29.03], [-0.39, 0.07, 28.73], [-9.25, 0.09, 27.74], [-7.93, 2.04, 27.28], [-7.03, 4.05, 26.27], [-11.11, 0.07, 26.6], [-9.95, 2.04, 26.29], [-5.71, 0.08, 38.14], [-4.53, 5.99, 37.89], [-3.15, 0.08, 37.74], [-1.97, 5.99, 37.08], [-6.38, 5.99, 36.68], [-3.85, 5.99, 35.71], [-2.51, 0.07, 35.3], [-1.25, 5.99, 34.85], [-5.69, 5.99, 34.38], [-4.34, 0.07, 34.02], [-1.84, 0.08, 33.02], [-6.21, 0.07, 32.63], [-4.94, 5.99, 32.17], [-3.68, 0.07, 31.72], [-2.33, 5.98, 31.32], [-5.55, 0.09, 30.32], [-4.19, 5.98, 29.96], [-2.94, 0.07, 29.48], [-1.66, 5.99, 29.04], [-6.1, 5.97, 28.76], [-3.5, 5.99, 27.68], [-2.21, 0.1, 27.25], [-1.05, 2.03, 26.15], [-5.48, 6.0, 26.64], [-4.28, 7.86, 26.24], [-11.42, 6.0, 38.14], [-10.25, 4.02, 37.89], [-8.87, 5.99, 37.74], [-7.69, 4.02, 37.08], [-0.66, 4.02, 36.68], [-9.57, 4.02, 35.71], [-8.22, 5.99, 35.3], [-6.97, 4.02, 34.85], [-11.41, 4.02, 34.38], [-10.06, 5.99, 34.02], [-7.56, 5.99, 33.02], [-0.49, 5.99, 32.63], [-10.66, 4.01, 32.17], [-9.4, 5.99, 31.72], [-8.05, 4.01, 31.32], [-11.27, 5.98, 30.34], [-9.91, 4.0, 29.97], [-8.65, 5.98, 29.53], [-7.37, 4.0, 29.04], [-0.37, 4.0, 28.72], [-9.26, 3.99, 27.73], [-7.97, 5.97, 27.35], [-7.01, 0.02, 26.34], [-11.13, 4.02, 26.55], [-10.04, 5.98, 26.43], [-5.71, 4.02, 38.14], [-4.53, 2.05, 37.89], [-3.15, 4.02, 37.74], [-1.97, 2.05, 37.08], [-6.38, 2.05, 36.68], [-3.85, 2.04, 35.71], [-2.51, 4.02, 35.3], [-1.25, 2.04, 34.85], [-5.69, 2.04, 34.38], [-4.34, 4.02, 34.02], [-1.84, 4.02, 33.02], [-6.21, 4.01, 32.63], [-4.94, 2.04, 32.17], [-3.68, 4.01, 31.72], [-2.33, 2.03, 31.32], [-5.55, 3.99, 30.33], [-4.21, 2.04, 29.93], [-2.94, 4.0, 29.48], [-1.67, 2.04, 29.02], [-6.01, 2.04, 28.55], [-3.52, 2.05, 27.57], [-2.19, 3.99, 27.28], [-1.18, 5.98, 26.23], [-5.44, 2.02, 26.3], [-4.29, 4.1, 26.29]], "relaxed_positions_A": [[-3.63, 3.76, 6.66], [-3.62, 0.18, 6.66], [-5.39, 5.92, 6.93], [-2.64, 1.97, 7.4], [-5.49, 7.85, 7.45], [-5.49, 3.98, 7.44], [-3.11, 5.92, 7.43], [-0.37, 1.97, 7.7], [-1.65, 4.49, 8.52], [-1.65, 7.34, 8.52], [-4.63, 4.36, 9.21], [-4.63, 7.46, 9.21], [-3.18, 1.97, 9.47], [-0.36, 5.91, 9.98], [-2.81, 7.87, 10.15], [-2.81, 3.96, 10.15], [-5.33, 1.97, 10.26], [-2.52, 5.92, 10.85], [-1.1, 3.38, 11.19], [-1.1, 0.57, 11.19], [-3.96, 3.41, 11.82], [-3.96, 0.53, 11.82], [-5.39, 5.92, 12.15], [-2.49, 1.97, 12.75], [-5.71, 0.0, 12.85], [-5.71, 3.94, 12.85], [-3.22, 5.92, 12.95], [-0.33, 1.97, 13.55], [-1.76, 4.48, 13.87], [-1.76, 7.36, 13.87], [-4.61, 4.48, 14.53], [-4.61, 7.36, 14.53], [-3.18, 1.97, 14.86], [-0.36, 5.92, 15.46], [-2.86, 0.0, 15.56], [-2.86, 3.94, 15.56], [-5.35, 1.97, 15.66], [-2.53, 5.92, 16.26], [-1.1, 3.41, 16.58], [-1.1, 0.53, 16.58], [-3.96, 3.41, 17.24], [-3.96, 0.53, 17.24], [-5.39, 5.92, 17.56], [-2.49, 1.97, 18.16], [-5.71, 0.0, 18.27], [-5.71, 3.94, 18.27], [-3.22, 5.92, 18.37], [-0.33, 1.97, 18.97], [-1.76, 4.48, 19.29], [-1.76, 7.36, 19.29], [-4.59, 4.51, 19.89], [-4.63, 7.44, 19.98], [-3.12, 1.94, 20.27], [-0.35, 5.9, 20.92], [-2.79, 0.03, 20.96], [-2.84, 3.91, 20.95], [-5.36, 1.92, 21.02], [-2.61, 5.91, 21.59], [-0.98, 3.72, 21.95], [-0.94, 0.24, 21.94], [-4.12, 3.25, 22.38], [-3.9, 0.35, 22.76], [-5.55, 5.93, 22.98], [-3.33, 2.05, 24.09], [-5.81, -0.0, 23.62], [-5.73, 3.96, 23.53], [-3.31, 6.11, 23.62], [-1.11, 2.02, 24.25], [-3.87, 4.21, 24.66], [-1.34, 5.98, 24.4], [-9.34, 3.76, 6.66], [-9.34, 0.18, 6.66], [-11.1, 5.92, 6.93], [-8.35, 1.97, 7.4], [-11.21, 7.85, 7.45], [-11.21, 3.98, 7.44], [-8.82, 5.92, 7.43], [-6.08, 1.97, 7.7], [-7.37, 4.49, 8.52], [-7.36, 7.34, 8.52], [-10.35, 4.36, 9.21], [-10.34, 7.46, 9.21], [-8.9, 1.97, 9.47], [-6.07, 5.91, 9.98], [-8.53, 7.87, 10.15], [-8.53, 3.96, 10.15], [-11.05, 1.97, 10.26], [-8.23, 5.92, 10.85], [-6.82, 3.38, 11.19], [-6.82, 0.57, 11.19], [-9.67, 3.41, 11.82], [-9.67, 0.53, 11.82], [-11.1, 5.92, 12.15], [-8.21, 1.97, 12.75], [0.0, 0.0, 12.85], [0.0, 3.94, 12.85], [-8.94, 5.92, 12.95], [-6.04, 1.97, 13.55], [-7.47, 4.48, 13.87], [-7.47, 7.36, 13.87], [-10.33, 4.48, 14.53], [-10.33, 7.36, 14.53], [-8.9, 1.97, 14.86], [-6.08, 5.92, 15.46], [-8.57, 0.0, 15.56], [-8.57, 3.94, 15.56], [-11.07, 1.97, 15.66], [-8.25, 5.92, 16.26], [-6.82, 3.41, 16.58], [-6.82, 0.53, 16.58], [-9.67, 3.41, 17.24], [-9.67, 0.53, 17.24], [-11.1, 5.92, 17.56], [-8.21, 1.97, 18.16], [0.0, 0.0, 18.27], [0.0, 3.94, 18.27], [-8.94, 5.92, 18.37], [-6.04, 1.97, 18.97], [-7.47, 4.48, 19.29], [-7.47, 7.36, 19.29], [-10.3, 4.48, 19.93], [-10.29, 7.32, 19.92], [-8.96, 1.96, 20.3], [-6.11, 5.94, 20.77], [-8.63, 0.01, 21.0], [-8.61, 3.93, 20.99], [-11.11, 1.99, 21.16], [-8.21, 5.91, 21.65], [-6.87, 3.35, 21.96], [-6.81, 0.49, 21.96], [-9.78, 3.38, 22.75], [-9.75, 0.59, 22.74], [-10.73, 5.93, 22.99], [-8.21, 2.02, 23.73], [-0.05, 7.76, 23.7], [-11.52, 4.1, 23.71], [-8.64, 5.92, 23.79], [-5.77, 1.98, 24.22], [-7.54, 4.12, 24.54], [-7.6, 7.77, 24.57], [-11.41, 2.03, 38.17], [-10.23, 0.05, 37.92], [-8.85, 2.02, 37.77], [-7.67, 0.05, 37.11], [-0.64, 0.05, 36.71], [-9.55, 0.05, 35.74], [-8.2, 2.02, 35.33], [-6.95, 0.05, 34.89], [-11.39, 0.05, 34.42], [-10.04, 2.02, 34.05], [-7.54, 2.02, 33.05], [-0.47, 2.02, 32.66], [-10.64, 0.04, 32.2], [-9.38, 2.02, 31.75], [-8.03, 0.04, 31.35], [-11.26, 2.01, 30.36], [-9.9, 0.05, 29.99], [-8.59, 2.01, 29.54], [-7.37, 0.04, 29.04], [-0.38, 0.04, 28.78], [-9.26, 0.06, 27.75], [-7.94, 2.02, 27.29], [-7.01, 4.03, 26.3], [-11.16, 0.04, 26.6], [-9.96, 2.02, 26.36], [-5.69, 0.06, 38.17], [-4.51, 5.97, 37.92], [-3.14, 0.05, 37.77], [-1.95, 5.97, 37.11], [-6.36, 5.97, 36.71], [-3.83, 5.96, 35.74], [-2.49, 0.05, 35.33], [-1.24, 5.96, 34.89], [-5.67, 5.96, 34.42], [-4.32, 0.05, 34.05], [-1.82, 0.05, 33.05], [-6.19, 0.05, 32.66], [-4.92, 5.96, 32.2], [-3.66, 0.04, 31.75], [-2.31, 5.95, 31.35], [-5.54, 0.07, 30.34], [-4.17, 5.96, 29.98], [-2.93, 0.05, 29.48], [-1.65, 5.96, 29.01], [-6.09, 5.95, 28.8], [-3.5, 5.97, 27.68], [-2.17, 0.08, 27.22], [-1.03, 2.02, 26.1], [-5.5, 5.99, 26.67], [-4.26, 7.84, 26.23], [-11.41, 5.97, 38.17], [-10.23, 4.0, 37.92], [-8.85, 5.97, 37.77], [-7.67, 4.0, 37.11], [-0.64, 4.0, 36.71], [-9.55, 3.99, 35.74], [-8.2, 5.96, 35.33], [-6.95, 3.99, 34.89], [-11.39, 3.99, 34.42], [-10.04, 5.97, 34.05], [-7.54, 5.97, 33.05], [-0.47, 5.96, 32.66], [-10.64, 3.99, 32.2], [-9.38, 5.96, 31.75], [-8.03, 3.98, 31.35], [-11.26, 5.96, 30.36], [-9.9, 3.98, 30.0], [-8.63, 5.96, 29.55], [-7.36, 3.99, 29.03], [-0.37, 3.99, 28.78], [-9.26, 3.98, 27.75], [-7.97, 5.96, 27.34], [-7.05, 0.01, 26.32], [-11.16, 3.99, 26.6], [-10.04, 5.96, 26.46], [-5.69, 4.0, 38.17], [-4.51, 2.02, 37.92], [-3.14, 4.0, 37.77], [-1.95, 2.02, 37.11], [-6.36, 2.02, 36.71], [-3.83, 2.02, 35.74], [-2.49, 3.99, 35.33], [-1.24, 2.02, 34.89], [-5.67, 2.02, 34.42], [-4.32, 3.99, 34.05], [-1.82, 3.99, 33.05], [-6.19, 3.99, 32.66], [-4.92, 2.02, 32.2], [-3.66, 3.99, 31.75], [-2.31, 2.01, 31.35], [-5.54, 3.96, 30.34], [-4.19, 2.01, 29.95], [-2.94, 3.98, 29.5], [-1.64, 2.01, 29.0], [-6.01, 2.01, 28.56], [-3.52, 2.02, 27.57], [-2.16, 3.96, 27.29], [-1.17, 5.95, 26.2], [-5.43, 2.0, 26.32], [-4.28, 4.08, 26.3]], "largest_force_eV_per_A": 0.028}, "notes_on_the_results": {"warnings": ["The joined cell has rearranged, moving an atom of O in YScO₃ by 2.1 Å, and another search could end elsewhere."]}, "run_times": ["structure search with the learned potential PET-MAD and D3 (240 atoms): 552 s on 16 vCPUs (AMD EPYC).", "r²SCAN+rVV10 potentials and edges of a bulk crystal in our DFT code (20 atoms): 13 s on 16 vCPUs (AMD EPYC).", "HSE06 band edges of a bulk crystal in our DFT code (20 atoms): 14 s on 60 vCPUs (AMD EPYC).", "r²SCAN+rVV10 relaxation of a slab in our DFT code, 3 runs (100 to 240 atoms): 107 to 722 s each on 16 vCPUs (Intel Xeon).", "r²SCAN+rVV10 single point of a slab in our DFT code (240 atoms): 314 s on 60 vCPUs (Intel Xeon).", "r²SCAN+rVV10 single point of a slab in our DFT code, 2 runs (100 to 140 atoms): 76 to 478 s each on 16 vCPUs (Intel Xeon)."]}